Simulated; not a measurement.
{"title": "He dissolved in TiAl, between its sites and at its vacancies", "series": ["He in intermetallic compounds, at vacancies", "He in intermetallic compounds, between the sites", "Light impurities in TiAl, at Al vacancies", "Light impurities in TiAl, at Ti vacancies", "Light impurities in TiAl, between the sites"], "method": "Plane-wave PAW DFT in VASP 6.6.1, in a neutral periodic cell of the ideal crystal, of fixed size, with no spin–orbit coupling. The supercells have no spin, though PBEsol tested the guest's main structures for a moment. The learned potentials PET-MAD-S 1.6 and PET-OMAD-S 1.0 proposed structures and shaped the optimiser's steps, and give none of the values. r²SCAN relaxed them with quicker settings: a coarse 2×2×2 k-mesh, a smearing of 0.2 eV, a cutoff of 400 eV, and softer PAW datasets, some with fewer semicore shells. Those also gave the guest's force constants, by central differences with the host held still. Its final energies are single points at 500 eV, with the recommended or harder datasets, on a 5×5×4 mesh in the coarse mesh's density (Harris's energy), extrapolated from a smearing of 0.1 eV to none. For those each structure was given any symmetry that it had within 0.1 Å, and stretched to those datasets' lattice, which was relaxed at 800 eV. r²SCAN+rVV10, PBEsol and RPBE gave single points at those structures on the coarse mesh, stretched to each one's own lattice (for r²SCAN+rVV10 only to first order, by the pressure), and take r²SCAN's correction for the mesh and its force constants. Each relaxed its own gases and elements.", "search": "Each potential relaxed the guest from starts all over the crystal and within 2.8 Å of each vacancy, and shook the lowest forms. Forms with a neighbour of another element in the vacancy, and the guest at that neighbour's site, were also sought. r²SCAN screened the unlike low ones by single points, and relaxed the likeliest. A lower form can be missed, and the guest meets no other defect or guest. Twenty random cases were searched again, harder and from another seed but with the same potentials. They gave no lower interstitial, and one trap that was 0.04 eV lower. ", "definitions": "A solution energy is that of putting one guest atom in the crystal, in the lowest form found, and is positive where that costs energy. It's static unless it has the zero-point energies, of the guest and the gas alone. At a vacancy the guest may take the empty site or lie beside it, and the removed atom joins its own pure element (face-centred cubic Al; hexagonal close-packed Ti), so those energies are lower in a crystal that is poor in that element, and the sites are not for one equilibrium. A binding energy is that gained when an interstitial guest meets a vacancy that is already there. A solubility is the guests per host atom in equilibrium with 1 bar of each named gas, for an ideal gas and guests that don't meet. Above about −2 it only says how far the guest's activity must fall for the solution to be dilute, and any compound that the guest forms with the host would cap it. Values at a temperature count the guest's own harmonic vibrations and its equivalent places, but not the host's vibrations, expansion, melting or changes of phase, which can be worth a decade or two. A relaxation volume is the defect's swelling of the crystal at a fixed shape: the rise in the cell's pressure times its volume, over the bulk modulus for an even scaling of the perfect crystal. A free crystal's can differ much where the crystal is anisotropic or its atoms shift under pressure, and a small one even in sign. The strain energy is roughly what the even swelling would release, and hasn't been taken off.", "known_errors": "We found no sound measurement for this sort of guest and host, so these values are unchecked. In tests, a still finer mesh moved solution and binding energies by up to 0.07 eV (6%) in eight cases, harder datasets at 600 eV by up to 0.04 eV (1%) in six, and a self-consistent density moved five solution energies by up to 0.03 eV (1%). Seventeen metals' vacancies were within 3% of a second program's. The fine mesh's own correction can be 0.6 eV (20 to 60%), so the other methods, which borrow it, aren't wholly independent. The cell's size wasn't tested. Relaxation volumes come from the coarse mesh, and were up to 12% off for five interstitials, and probably about 20% for copper's vacancy, though one doubtful test gave 50%.", "doubts": ["In tests with spin in another program, r²SCAN gave this crystal moments, alone or around a vacancy, which are probably an error of that functional. These runs leave them out."], "host": {"name": "TiAl", "structure": "CuAu type", "space_group": "P4/mmm (123)", "r²SCAN lattice constants, Å": [2.812, 2.812, 4.065], "r²SCAN bulk modulus, under a uniform stretch with no relaxation, GPa": 121, "supercell": "96 sites, about 11 Å or more from their images", "formation energy, eV per atom": {"r²SCAN": -0.45, "r²SCAN+rVV10": -0.45, "PBEsol": -0.41, "RPBE": -0.4}, "r²SCAN mean Bader charges, e": {"Ti": 0.76, "Al": -0.76}}, "forms": {"as an interstitial": {"solution energy, eV": {"from He gas": {"static": {"r²SCAN": 3.55, "r²SCAN+rVV10": 3.53, "PBEsol": 3.29, "RPBE": 3.54}, "with zero-point energies": {"r²SCAN": 3.66, "r²SCAN+rVV10": 3.64, "PBEsol": 3.4, "RPBE": 3.66}}}, "agreement": "r²SCAN, r²SCAN+rVV10, PBEsol and RPBE put the static solution energy from He gas from 3.29 to 3.55 eV, a spread of 7% of r²SCAN's value.", "log₁₀ of the solubility in this form": {"under He": {"100 °C": {"r²SCAN": -54.9, "r²SCAN+rVV10": -54.6, "PBEsol": -51.4, "RPBE": -54.9}, "400 °C": {"r²SCAN": -33.1, "r²SCAN+rVV10": -33.0, "PBEsol": -31.1, "RPBE": -33.2}, "800 °C": {"r²SCAN": -23.0, "r²SCAN+rVV10": -22.9, "PBEsol": -21.7, "RPBE": -23.1}}}, "r²SCAN's lowest form": {"form": "The guest lies 1.57 Å from the nearest site, which is one of Ti.", "guest's nearest atoms' distances, Å": {"Ti": [1.71], "Al": [2.2, 2.2, 2.2, 2.2]}, "guest's Bader charge, e": -0.23, "guest's Bader volume, Å³": 4.4, "quanta of the guest's vibrations, meV": [63, 63, 96], "relaxation volume, Å³": 8.5, "strain energy of the fixed cell, eV": 0.02, "atoms around the guest (x y z from it, Å)": "Ti 0.00 0.00 1.71; Al -1.51 -1.51 -0.50; Al -1.51 1.51 -0.50; Al 1.51 -1.51 -0.50; Al 1.51 1.51 -0.50; Ti 0.00 0.00 -2.61; Ti 0.00 2.80 1.56; Ti 0.00 -2.80 1.56; Ti -2.80 0.00 1.56; Ti 2.80 0.00 1.56"}, "other low forms": [{"static energy over that form, eV": {"r²SCAN": 0.07, "r²SCAN+rVV10": 0.07, "PBEsol": 0.05, "RPBE": 0.11}, "in r²SCAN": {"form": "The guest lies 1.57 Å from the nearest site, which is one of Ti.", "guest's nearest atoms' distances, Å": {"Ti": [1.77, 1.77], "Al": [2.15, 2.15]}, "guest's Bader charge, e": -0.22, "guest's Bader volume, Å³": 4.4, "quanta of the guest's vibrations, meV": [54, 69, 98], "relaxation volume, Å³": 8.6, "strain energy of the fixed cell, eV": 0.02, "atoms around the guest (x y z from it, Å)": "Ti -1.56 0.00 0.84; Ti 1.56 0.00 0.84; Al 0.00 1.59 -1.45; Al 0.00 -1.59 -1.45; Al 0.00 -1.42 2.73; Al 0.00 1.42 2.73; Ti -1.42 2.82 0.72; Ti -1.42 -2.82 0.72; Ti 1.42 2.82 0.72; Ti 1.42 -2.82 0.72; Al -2.80 1.40 -1.32; Al -2.80 -1.40 -1.32; Al 2.80 1.40 -1.32; Al 2.80 -1.40 -1.32"}}]}, "at the Al vacancy": {"lone vacancy's formation energy, eV": {"r²SCAN": 3.06, "r²SCAN+rVV10": 3.13, "PBEsol": 2.88, "RPBE": 2.72}, "solution energy, with the making of the vacancy, eV": {"from He gas": {"static": {"r²SCAN": 4.45, "r²SCAN+rVV10": 4.49, "PBEsol": 4.07, "RPBE": 4.04}, "with zero-point energies": {"r²SCAN": 4.51, "r²SCAN+rVV10": 4.55, "PBEsol": 4.14, "RPBE": 4.1}}}, "binding energy, eV": {"static": {"r²SCAN": 2.16, "r²SCAN+rVV10": 2.17, "PBEsol": 2.09, "RPBE": 2.23}, "with zero-point energies": {"r²SCAN": 2.21, "r²SCAN+rVV10": 2.22, "PBEsol": 2.14, "RPBE": 2.28}}, "agreement": "r²SCAN, r²SCAN+rVV10, PBEsol and RPBE put the static binding energy from 2.09 to 2.23 eV, a spread of 6% of r²SCAN's value.", "log₁₀ of the vacancies per host atom that would trap half of the guests": {"100 °C": {"r²SCAN": -30.9, "r²SCAN+rVV10": -31.0, "PBEsol": -30.0, "RPBE": -31.9}, "400 °C": {"r²SCAN": -17.7, "r²SCAN+rVV10": -17.7, "PBEsol": -17.1, "RPBE": -18.3}, "800 °C": {"r²SCAN": -11.5, "r²SCAN+rVV10": -11.6, "PBEsol": -11.2, "RPBE": -11.9}}, "in r²SCAN": {"form": "The guest is on a site of Ti, 0.01 Å from its centre. An atom of Ti (2.8 Å from the guest) stands on a site of Al.", "guest's nearest atoms' distances, Å": {"Ti": [2.79, 2.79, 2.82, 2.85, 2.85], "Al": [2.84, 2.84, 2.86, 2.87, 2.87, 2.9, 2.9]}, "guest's Bader charge, e": -0.11, "guest's Bader volume, Å³": 6.4, "quanta of the guest's vibrations, meV": [34, 41, 49], "relaxation volume, Å³": 2.8, "strain energy of the fixed cell, eV": 0.0, "atoms around the guest (x y z from it, Å)": "Ti -0.02 -2.79 -0.01; Ti 2.79 0.02 -0.01; Ti -1.40 1.40 2.01; Al -1.42 1.42 -2.00; Al 1.40 -1.40 2.04; Ti 0.03 2.85 0.01; Ti -2.85 -0.03 0.01; Al 1.41 -1.41 -2.05; Al -1.43 -1.42 -2.04; Al 1.42 1.43 -2.04; Al -1.45 -1.45 2.05; Al 1.45 1.45 2.05"}}, "at the Ti vacancy": {"lone vacancy's formation energy, eV": {"r²SCAN": 2.07, "r²SCAN+rVV10": 2.14, "PBEsol": 1.97, "RPBE": 1.8}, "solution energy, with the making of the vacancy, eV": {"from He gas": {"static": {"r²SCAN": 3.18, "r²SCAN+rVV10": 3.22, "PBEsol": 3.0, "RPBE": 2.97}, "with zero-point energies": {"r²SCAN": 3.25, "r²SCAN+rVV10": 3.29, "PBEsol": 3.07, "RPBE": 3.03}}}, "binding energy, eV": {"static": {"r²SCAN": 2.43, "r²SCAN+rVV10": 2.45, "PBEsol": 2.26, "RPBE": 2.38}, "with zero-point energies": {"r²SCAN": 2.48, "r²SCAN+rVV10": 2.49, "PBEsol": 2.3, "RPBE": 2.43}}, "agreement": "r²SCAN, r²SCAN+rVV10, PBEsol and RPBE put the static binding energy from 2.26 to 2.45 eV, a spread of 8% of r²SCAN's value.", "log₁₀ of the vacancies per host atom that would trap half of the guests": {"100 °C": {"r²SCAN": -33.6, "r²SCAN+rVV10": -33.8, "PBEsol": -31.2, "RPBE": -33.0}, "400 °C": {"r²SCAN": -18.7, "r²SCAN+rVV10": -18.8, "PBEsol": -17.4, "RPBE": -18.4}, "800 °C": {"r²SCAN": -11.8, "r²SCAN+rVV10": -11.9, "PBEsol": -10.9, "RPBE": -11.6}}, "in r²SCAN": {"form": "The guest is on a site of Ti, 0.0 Å from its centre.", "guest's nearest atoms' distances, Å": {"Ti": [2.79, 2.79, 2.79, 2.79], "Al": [2.87, 2.87, 2.87, 2.87, 2.87, 2.87, 2.87, 2.87]}, "guest's Bader charge, e": -0.11, "guest's Bader volume, Å³": 6.4, "quanta of the guest's vibrations, meV": [42, 42, 49], "relaxation volume, Å³": -0.2, "strain energy of the fixed cell, eV": 0.0, "atoms around the guest (x y z from it, Å)": "Ti 0.00 2.79 0.00; Ti 0.00 -2.79 0.00; Ti -2.79 0.00 0.00; Ti 2.79 0.00 0.00; Al -1.42 1.42 2.04; Al -1.42 -1.42 2.04; Al 1.42 1.42 2.04; Al 1.42 -1.42 2.04; Al -1.42 1.42 -2.04; Al -1.42 -1.42 -2.04; Al 1.42 1.42 -2.04; Al 1.42 -1.42 -2.04"}}}, "run_times": ["a perfect crystal, relaxed in r²SCAN in VASP, 4 runs (1 to 2 atoms): 39 to 251 s each on 32 vCPUs (AMD EPYC).", "a perfect crystal, relaxed in PBEsol in VASP, 3 runs (1 to 2 atoms): 27 to 151 s each on 32 vCPUs (AMD EPYC, Intel Xeon).", "a perfect crystal, relaxed in RPBE in VASP, 3 runs (1 to 2 atoms): 27 to 138 s each on 32 vCPUs (AMD EPYC).", "a perfect crystal, relaxed in r²SCAN+rVV10 in VASP, 3 runs (1 to 2 atoms): 52 to 262 s each on 32 vCPUs (AMD EPYC).", "a reference gas, relaxed in r²SCAN in VASP, with its vibrations (1 atoms): 48 s on 16 vCPUs (AMD EPYC).", "a reference gas, relaxed in PBEsol in VASP, with its vibrations (1 atoms): 33 s on 16 vCPUs (AMD EPYC).", "a reference gas, relaxed in RPBE in VASP, with its vibrations (1 atoms): 43 s on 16 vCPUs (AMD EPYC).", "a reference gas, relaxed in r²SCAN+rVV10 in VASP, with its vibrations (1 atoms): 65 s on 16 vCPUs (AMD EPYC).", "single points in r²SCAN and r²SCAN+rVV10 in VASP, with Bader charges by critic2, and r²SCAN's levels on the fine mesh, 11 runs (95 to 97 atoms): 2,864 to 7,473 s each on 32 vCPUs (AMD EPYC, Intel Xeon).", "a PBEsol single point in VASP, on the coarse mesh, 11 runs (95 to 97 atoms): 443 to 764 s each on 16 vCPUs (AMD EPYC, Intel Xeon).", "a RPBE single point in VASP, on the coarse mesh, 11 runs (95 to 97 atoms): 515 to 823 s each on 16 vCPUs (AMD EPYC).", "a search for forms and paths with the learned potential PET-MAD-S 1.6, which only proposes structures (97 atoms): 658 s on 8 vCPUs (Intel Xeon).", "a search for forms and paths with the learned potential PET-OMAD-S 1.0, which only proposes structures (97 atoms): 603 s on 8 vCPUs (AMD EPYC).", "the choice of the next runs, with any further paths from the learned potential PET-MAD-S 1.6, 5 runs: 1 to 4 s each on 4 vCPUs (AMD EPYC, Intel Xeon).", "a r²SCAN single point in VASP, to screen a proposed structure, 20 runs (95 to 97 atoms): 520 to 1,176 s each on 16 vCPUs (AMD EPYC, Intel Xeon).", "a r²SCAN relaxation in VASP, with the guest's force constants, 7 runs (96 to 97 atoms): 1,078 to 3,458 s each on 32 vCPUs (AMD EPYC, Intel Xeon).", "a r²SCAN search for a saddle in VASP, with the guest's force constants and a descent to its ends, 4 runs (97 atoms): 1,622 to 4,324 s each on 32 vCPUs (AMD EPYC).", "a r²SCAN search for a saddle in VASP, from an elastic band, with the guest's force constants and a descent to its ends (97 atoms): 11,175 s on 32 vCPUs (AMD EPYC).", "PBEsol single points in VASP, with and without spin, 4 runs (96 to 97 atoms): 1,148 to 2,173 s each on 16 vCPUs (AMD EPYC, Intel Xeon).", "a search for single sites' forms with the learned potential PET-MAD-S 1.6, which only proposes structures, 2 runs (95 atoms): 274 to 275 s each on 4 vCPUs (AMD EPYC).", "a search for single sites' forms with the learned potential PET-OMat-S 1.0, which only proposes structures, 2 runs (95 atoms): 157 to 168 s each on 4 vCPUs (AMD EPYC).", "a r²SCAN relaxation in VASP, 3 runs (95 atoms): 1,170 to 1,237 s each on 32 vCPUs (AMD EPYC, Intel Xeon).", "a search for the guest's forms at a vacancy with the learned potential PET-MAD-S 1.6, which only proposes structures, 4 runs (96 atoms): 121 to 260 s each on 8 vCPUs (AMD EPYC, Intel Xeon).", "a search for the guest's forms at a vacancy with the learned potential PET-OMAD-S 1.0, which only proposes structures, 2 runs (96 atoms): 89 to 113 s each on 8 vCPUs (Intel Xeon)."]}